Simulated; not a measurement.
{"series": "Reactions of TiHCl3 in the gas: exchange at Ti–Cl", "what_changes": "the other molecule", "about": "These values are gathered from the members' own records, and the series may have further members that aren't given here. A pair of members is compared in the methods that have both. The methods disagree on it if two put it in opposite orders, each by more than any stated margin, and it's otherwise too close to tell if one is within that margin. Signs are counted likewise. A percentage is null where the mean size is within the margin. Agreement between methods doesn't show that they're right.", "quantities": [{"quantity": "the reaction's enthalpy at 298 K, in kJ/mol", "methods_and_checks": ["Single points in def2-TZVPD in PySCF, on ωB97X-D3(BJ) structures (or in a few cases ωB97X-V's) that the learned potential OrbMol-v2 proposed, with harmonic thermal terms. Each is one reaction of free molecules in the gas, which was listed by rule, and the pair may react faster in another way. Against measurements on small molecules, ωB97M-V missed three of our five marks. Its reaction enthalpies are off by 7 kJ/mol on average (8%) in 27 cases with no transition metal, which passed, and by 20 (24%) in 14 with one, which missed. Its 16 rates of abstraction are off threefold on average, which passed. Its 12 other rates are off twentyfold, and their changes between like cases by 106%, which missed. The worst are its only two of transition metals: Ti(NMe2)4 with NH3 is ten million times too slow, for no known reason, and Fe(CO)4 with H2, which changes spin, 20,000 times too fast. Its 20 activation energies are off by 7 kJ/mol (42%), which missed. In that order CCSD(T), which lacks that Ti case, is off by 6%, 16%, elevenfold, eightfold and 21%. Four more cases have no calculated rate. Nearly all the rates are of silanes and germanes, and none is of Mo, W, Ru, Rh or Ir, nor of an exchange between centres, a silylation, an addition to an oxo or a transfer of O."], "members": [{"member": "TiHCl3 + AlH3 → TiH2Cl2 + AlH2Cl", "ωB97M-V": 24.9, "PW6B95-D3(BJ)": 34.3, "PBE0-D3(BJ)": 35.6, "r²SCAN-D4": 41.4}, {"member": "TiHCl3 + BH3 → TiH2Cl2 + BH2Cl", "note": "Its own record has doubts.", "ωB97M-V": 89.1, "PW6B95-D3(BJ)": 96.0, "PBE0-D3(BJ)": 95.9, "r²SCAN-D4": 105.4}, {"member": "TiHCl3 + H2 → TiH2Cl2 + HCl", "ωB97M-V": 175.7, "PW6B95-D3(BJ)": 187.7, "PBE0-D3(BJ)": 185.2, "r²SCAN-D4": 200.4}, {"member": "TiHCl3 + SiH4 → TiH2Cl2 + SiH3Cl", "ωB97M-V": 101.2, "PW6B95-D3(BJ)": 111.6, "PBE0-D3(BJ)": 112.0, "r²SCAN-D4": 121.5}], "agreement": {"margin": 4.0, "all methods": {"on_each_member's_sign": {"agree": 4, "disagree": 0}, "on_each_pair's_order": {"agree": 6, "disagree": 0}}, "PW6B95-D3(BJ) against ωB97M-V": {"on_each_member's_sign": {"agree": 4, "disagree": 0}, "on_each_pair's_order": {"agree": 6, "disagree": 0}, "mean_difference": 9.67, "mean_absolute_difference_as_percent_of_the_mean_size": 9.9, "mean_absolute_difference_in_changes_between_members_as_percent_of_their_mean_size": 3.5}, "PBE0-D3(BJ) against ωB97M-V": {"on_each_member's_sign": {"agree": 4, "disagree": 0}, "on_each_pair's_order": {"agree": 6, "disagree": 0}, "mean_difference": 9.45, "mean_absolute_difference_as_percent_of_the_mean_size": 9.7, "mean_absolute_difference_in_changes_between_members_as_percent_of_their_mean_size": 2.8}, "r²SCAN-D4 against ωB97M-V": {"on_each_member's_sign": {"agree": 4, "disagree": 0}, "on_each_pair's_order": {"agree": 6, "disagree": 0}, "mean_difference": 19.5, "mean_absolute_difference_as_percent_of_the_mean_size": 19.9, "mean_absolute_difference_in_changes_between_members_as_percent_of_their_mean_size": 6.2}}}]}